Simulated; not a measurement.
{"material": "A monolayer of CuInP₂Se₆, of CuInP₂S₆'s type, with added electrons or holes", "series": ["A monolayer of CuInP₂Se₆, of CuInP₂S₆'s type: the density of added electrons changes"], "method": "Plane-wave PAW DFT in VASP, for free-standing layers, in r²SCAN+rVV10, PBEsol, PBEsol with spin–orbit coupling and LDA at 600 eV and 15×15 k-points. Each method's structures were relaxed with no field or carriers, and their atoms are held, so only the electrons respond. Electrons are added, or for a negative density taken away, with Fermi–Dirac fillings at 300 K and a truncated Coulomb interaction. So their field is the same on both sides, as between two distant, equal gates. A point is null where that field would pull the electrons out into the vacuum. Energies are the electrons' free energies. There is no magnetism, and spin–orbit coupling only where it's named, though it can decide which valleys the carriers fill. VASP's BRMIX warning comes at the first mixing, since the runs start from neutral atoms. At −1 and +1×10¹³ electrons/cm² the carriers can fill light pockets, so all but the energies are from 27×27 k-points. Each layer's type of structure is assumed, and it may never have been made in that form. The FFT grids are set by hand, so that compared runs share them, and VASP warns wherever one is under its accurate size.", "definitions": "The cell is hexagonal, with 10 atoms. The polar shift is the height of the mobile ion (Cu or Ag) over the middle of the chalcogens' two planes. The top of the reversal is the highest point of the path by which every cell reverses at once, with the lattice held and with no field or carriers. The opposite polarity is the polar form's mirror image, with the opposite steps. The potential's step is the electrostatic potential in the vacuum above less that below, and so is positive where the dipole points up. With carriers, each side's sloping potential is carried on to the plane midway between the outermost atoms. Each list runs over the stated points.", "known_errors": ["The response to carriers wasn't checked against measurements in these layers.", "With the atoms held, the lattice's own response is missing."], "added_electrons_1e13_per_cm2": [-10, -3, -1, 0, 1, 3], "polar form": {"potential's_step_mV": {"r²SCAN+rVV10": [412.6, 407.3, 389.9, 374.1, 364.8, 348.7], "PBEsol": [352.7, 344.3, 327.7, 316.0, 313.1, 309.4], "PBEsol with spin–orbit coupling": [347.8, 340.2, 325.0, 314.5, 311.6, 308.0], "LDA": [343.9, 335.8, 321.8, 311.9, 312.2, 313.4]}, "Fermi_level_over_the_carriers'_band_edge_meV": {"r²SCAN+rVV10": [-100.0, -39.0, 0.0, null, 128.0, 318.0], "PBEsol": [-153.0, -63.0, -8.0, null, 154.0, 369.0], "PBEsol with spin–orbit coupling": [-216.0, -119.0, -52.0, null, 152.0, 361.0], "LDA": [-184.0, -69.0, -11.0, null, 161.0, 375.0]}}, "energies_meV_per_cell": {"the top of the reversal over the polar form": {"r²SCAN+rVV10": [-63.02, 56.53, 95.48, 115.5, 113.91, 108.73], "PBEsol": [-93.85, 14.25, 46.89, 63.37, 62.35, 57.49], "LDA": [-96.11, 8.71, 39.8, 55.65, 55.11, 50.02]}}, "r²SCAN+rVV10_structure_of_the_polar_form": {"cell_A": [[5.5561, -3.2078, 0.0], [5.5561, 3.2078, 0.0], [0.0, 0.0, 18.0]], "fractional_positions": {"Cu": "0.3333 0.3333 0.5726", "In": "0.6667 0.6667 0.4853", "P": "0.0000 0.0000 0.5599; 0.0000 0.0000 0.4349", "Se": "0.9712 0.3426 0.5974; 0.6617 0.3153 0.4028; 0.6862 0.9712 0.5974; 0.0230 0.6617 0.4028; 0.3426 0.6862 0.5974; 0.3153 0.0230 0.4028"}}, "run_times": ["r²SCAN+rVV10 relaxation in VASP, 4 runs (10 atoms): 776 to 1,123 s each on 32 vCPUs (AMD EPYC, Intel Xeon).", "r²SCAN+rVV10 relaxation in VASP, 6 runs (10 atoms): 647 to 1,886 s each on 16 vCPUs (AMD EPYC).", "r²SCAN+rVV10 elastic band in VASP, 4 runs (10 atoms): 1,563 to 3,512 s each on 32 vCPUs (AMD EPYC, Intel Xeon).", "r²SCAN+rVV10 single point with carriers in VASP, 14 runs (10 atoms): 225 to 850 s each on 32 vCPUs (AMD EPYC, Intel Xeon).", "PBEsol relaxation in VASP, 2 runs (10 atoms): 253 to 614 s each on 8 vCPUs (AMD EPYC, Intel Xeon).", "PBEsol relaxation in VASP, 6 runs (10 atoms): 659 to 1,568 s each on 16 vCPUs (AMD EPYC).", "PBEsol elastic band in VASP, 5 runs (10 atoms): 1,220 to 2,713 s each on 32 vCPUs (AMD EPYC, Intel Xeon).", "PBEsol single point with carriers in VASP, 13 runs (10 atoms): 196 to 502 s each on 32 vCPUs (AMD EPYC, Intel Xeon).", "single point with carriers in VASP, with no result as it ran out of memory, 2 runs: 17 to 42 s each on 32 vCPUs (AMD EPYC).", "PBEsol single point with carriers in VASP (10 atoms): 1,142 s on 60 vCPUs (AMD EPYC).", "PBEsol single point with carriers and spin–orbit coupling in VASP, 8 runs (10 atoms): 1,147 to 3,733 s each on 32 vCPUs (AMD EPYC, Intel Xeon).", "LDA relaxation in VASP, 2 runs (10 atoms): 294 to 602 s each on 8 vCPUs (AMD EPYC, Intel Xeon).", "LDA relaxation in VASP, 5 runs (10 atoms): 603 to 1,340 s each on 16 vCPUs (AMD EPYC).", "LDA elastic band in VASP, 3 runs (10 atoms): 1,836 to 2,403 s each on 32 vCPUs (AMD EPYC, Intel Xeon).", "LDA single point with carriers in VASP, 13 runs (10 atoms): 145 to 963 s each on 32 vCPUs (AMD EPYC, Intel Xeon).", "LDA single point with carriers in VASP (10 atoms): 625 s on 60 vCPUs (Intel Xeon)."]}